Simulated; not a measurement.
{"property": "nucleation of a metal on a surface: a small cluster, flat against heaped", "metal": "Ti", "atoms": 6, "substrate": "bare tetragonal W₂N(001), of the β-Mo₂N type", "series": ["Ti clusters on bare tetragonal W₂N(001), of the β-Mo₂N type, by the number of atoms", "Clusters of 6 atoms on bare tetragonal W₂N(001), of the β-Mo₂N type, by the metal", "Clusters of 6 Ti atoms, by the substrate"], "slab": "The slab was cut from the bulk crystal, with 4 atomic layers. The lowest 2 are held at the bulk's places. Its cell has 96 atoms. This ordered crystal is a model of the cubic phase, whose N atoms are disordered. So a structure in which the slab's atoms have moved far can count some of that gain as binding.", "method": "Plane-wave PAW DFT, with a dipole correction, a 3×3 k-mesh and 0.15 eV of Gaussian smearing, from which the energies are extrapolated to none. PBEsol (cutoff 510 eV) chose the structures. r²SCAN+rVV10 (510 eV) and RPBE (510 eV) relaxed those again wherever they give a value, with no wider search. All are on r²SCAN+rVV10's lattice. In the DFT code each final energy had a search for lower electronic states with collinear spins, which doesn't try every magnetic order. There is no spin–orbit, zero-point or thermal term, and no vibrations were calculated. The free atom is in each method's lowest state, which needn't be the real atom's.", "search": "The learned potentials PET-MAD-S v1.6.0 and PET-OMat-S v1.0.0 (with D3) and a third one relaxed 510 random, grown and altered starts, and any that split or came within 4.3 Å of its periodic image was dropped. PBEsol at 450 eV on a 2×2 k-mesh shifted off Γ began to relax 25 of their low structures, and went on with 9, of which 4 had the full settings. A potential also chose some of the relaxations' steps, but every structure here ends on DFT's own forces (at most 0.06 eV/Å, or 0.08 in the other relaxed methods).", "definitions": "A cluster is heaped if an atom sits on top of others, or stands over 1.2 Å above one and clearly further from the slab, so an upright one counts. Any other is called flat, and can be tilted, puckered or even three-dimensional. Either may be a saddle. One under which a bond of the slab has parted counts apart, as reacted. Reactions, alloying and defects weren't searched for. But for their difference, the energies are of the lower of flat and heaped, and a positive binding is a gain.", "known_errors": "This method missed our own marks against measurements. In r²SCAN+rVV10, dimers' binding on metals had a median error of 47% (0.09 eV; always guessing the measured median gives 34%), too strong in 6 of 14, with the right sign in 10 of 11 changes over 0.1 eV. Lone atoms' binding, nearly all on metals, had a median error of 26% (0.53 eV; always guessing the measured median gives 15%), too strong in 21 of 26, with the right sign in 48 of 62 changes over 0.1 eV. Whether the flat cluster of six is the lower gave the observed wetting in 50 of 59 pairs, and wrongly said 'wets' in 9 and 'does not wet' in 0, while guessing that metals alone are wetted gets 50. No nitride, silica or passivated face was among these. A search of twice the effort from another seed, on 25 random pairs of this sort, ended over 0.1 eV lower for 8 of 129 structures and as much higher for 1 (by at most 1.2 eV, or 11% of that one's binding against free atoms). It found 6 forms that the first hadn't, and missed 3. With a denser mesh (and a metal one layer thicker) or a wider sheet, the binding per atom of 12 clusters of four against free atoms moved by at most 0.09 eV (2%). Heaped less flat moved by at most 0.11 eV (10% of its mean size), but for one case whose new search missed the lowest heap, by 2.0 eV.", "doubts": ["Some of these results are doubtful; see the notes after them."], "energies_eV": {"heaped less flat, for the whole cluster (positive if flat is lower)": {"PBEsol": 1.17, "r²SCAN+rVV10": 1.55, "RPBE": 1.17}, "binding per atom, against lone adatoms": {"PBEsol": 0.52, "r²SCAN+rVV10": 0.48, "RPBE": 0.48}, "binding of the last atom, against a lone adatom": {"PBEsol": 0.76, "r²SCAN+rVV10": 0.78, "RPBE": 0.69}, "energy per atom over the bulk metal": {"PBEsol": -0.19, "r²SCAN+rVV10": -0.35, "RPBE": -0.04}, "binding per atom, against free atoms": {"PBEsol": 6.01, "r²SCAN+rVV10": 5.22, "RPBE": 4.85}, "binding against two clusters, of 4 and 2 atoms": {"PBEsol": 0.81, "r²SCAN+rVV10": 0.99, "RPBE": 0.79}, "binding against two clusters, of 3 and 3 atoms": {"PBEsol": 1.47, "r²SCAN+rVV10": 1.73, "RPBE": 1.71}}, "agreement_on_the_sign": {"heaped less flat, for the whole cluster (positive if flat is lower)": "all 3 methods agree", "binding per atom, against lone adatoms": "all 3 methods agree"}, "reacted_over_the_lowest_intact_in_PBEsol_eV": -1.29, "structures_in_PBEsol": {"surface_cell_ang": [[12.1, 0.0], [0.0, 12.1]], "flat": {"shape": "planar", "raised_atoms": 0, "distances_between_neighbours_ang": [2.67, 2.7, 2.85, 2.92, 2.95, 3.0, 3.22, 3.29], "each_atom's_nearest_in_the_slab_ang": ["W 2.56, W 2.69, W 2.70, W 2.71", "N 1.93", "W 2.57, W 2.60, W 2.84", "N 1.93", "W 2.51, W 2.86, W 2.87", "N 1.97"], "heights_over_the_clean_slab's_highest_atom_but_H_ang": [1.34, 1.58, 1.51, 1.55, 1.65, 1.55], "largest_move_of_a_slab_atom_but_H_ang": 0.41, "bader_charge_e": 4.27, "atoms'_Hirshfeld_moments_muB": [0.2, 0.2, 0.2, 0.0, 0.0, 0.2], "moment_of_the_cell_muB": 0.7, "work_function_eV": 3.45, "binding_within_the_cluster_lifted_off_and_frozen_eV": 12.31, "binding_of_that_frozen_cluster_to_the_slab_eV": 23.74, "distance_to_its_periodic_image_ang": 6.0, "atoms_from_its_middle_ang": ["Ti -2.92 1.43 -0.19", "Ti -3.00 -1.56 0.05", "Ti 0.19 -1.12 -0.02", "Ti 3.08 -1.55 0.02", "Ti 2.63 1.08 0.12", "Ti 0.01 1.72 0.02"], "nearest_slab_atoms_ang": ["N -3.04 -1.56 -1.88", "N 3.06 -1.55 -1.91", "N 0.04 1.59 -1.95", "W 1.55 0.01 -1.88", "W -1.44 0.00 -1.70", "W -4.51 -0.02 -1.80", "W -1.52 3.07 -1.81", "W -4.47 3.00 -1.76", "W 1.68 3.07 -1.71", "W -1.49 -3.01 -1.77", "W 4.56 -3.03 -1.86", "W 1.39 -3.05 -1.72", "W 4.60 0.11 -1.72", "W -4.64 -3.11 -1.75", "W -3.01 1.52 -3.52", "W 4.53 3.02 -1.81"]}, "heaped": {"shape": "three-dimensional", "raised_atoms": 1, "distances_between_neighbours_ang": [2.37, 2.47, 2.47, 2.52, 3.03, 3.09, 3.09, 3.13, 3.14], "each_atom's_nearest_in_the_slab_ang": ["W 2.73, W 2.75, W 2.78, W 2.78", "W 2.64, W 2.69, W 2.71, W 2.72", "N 1.92", "N 1.96", "N 1.94", "W 2.84"], "heights_over_the_clean_slab's_highest_atom_but_H_ang": [1.52, 1.4, 1.57, 1.61, 1.61, 2.63], "largest_move_of_a_slab_atom_but_H_ang": 0.36, "bader_charge_e": 3.64, "atoms'_Hirshfeld_moments_muB": [0.0, 0.0, 0.0, 0.0, 0.0, 0.0], "moment_of_the_cell_muB": 0.0, "work_function_eV": 3.46, "binding_within_the_cluster_lifted_off_and_frozen_eV": 14.14, "binding_of_that_frozen_cluster_to_the_slab_eV": 20.74, "distance_to_its_periodic_image_ang": 5.9, "atoms_from_its_middle_ang": ["Ti 1.73 2.28 -0.20", "Ti -1.28 -0.79 -0.32", "Ti -1.20 -3.81 -0.16", "Ti 1.85 -0.81 -0.11", "Ti -1.36 2.35 -0.11", "Ti 0.26 0.79 0.91"], "nearest_slab_atoms_ang": ["N -1.37 -3.82 -2.07", "N -1.32 2.30 -2.05", "N 1.77 -0.74 -2.07", "W 0.24 -2.31 -1.85", "W 0.21 0.78 -1.94", "W -2.92 0.65 -1.92", "W -2.82 -2.30 -1.98", "W 3.31 0.85 -1.91", "W 0.19 -5.29 -2.03", "W 0.28 3.90 -1.92", "W 3.22 3.79 -1.99", "W -2.83 3.78 -2.03", "W 3.27 -2.27 -2.05", "W -2.89 -5.43 -1.94", "W -1.36 -0.80 -3.70"]}, "reacted": {"shape": "planar", "distances_between_neighbours_ang": [2.89, 2.94, 2.97, 3.04, 3.04, 3.06, 3.1], "each_atom's_nearest_in_the_slab_ang": ["N 1.96", "W 2.54, W 2.69, W 2.77, W 2.79", "N 1.90", "W 2.55, W 2.66, W 2.74, W 2.81", "N 1.85", "N 1.94"], "heights_over_the_clean_slab's_highest_atom_but_H_ang": [1.56, 1.42, 1.19, 1.36, 1.46, 1.57], "slab_bonds_parted": {"N–W": 4}, "largest_move_of_a_slab_atom_but_H_ang": 2.47, "bader_charge_e": 5.23, "atoms'_Hirshfeld_moments_muB": [0.5, 0.5, 0.1, 0.3, 0.3, 0.3], "moment_of_the_cell_muB": 2.0, "work_function_eV": 3.62, "distance_to_its_periodic_image_ang": 6.0, "atoms_from_its_middle_ang": ["Ti -0.04 1.74 0.14", "Ti -2.90 1.38 0.00", "Ti 3.04 -1.57 -0.24", "Ti 0.01 -1.32 -0.07", "Ti 2.96 1.35 0.03", "Ti -3.07 -1.58 0.14"], "nearest_slab_atoms_ang": ["N 4.10 -0.09 0.31", "N -3.07 -1.54 -1.80", "N 0.02 1.62 -1.82", "W -1.50 0.02 -1.63", "W 4.53 -3.04 -1.85", "W 1.48 0.07 -1.80", "W -4.49 0.03 -1.72", "W 4.73 0.11 -1.61", "W 1.32 -3.14 -1.65", "W -1.54 3.08 -1.71", "W -1.56 -3.00 -1.68", "W 1.63 3.13 -1.62", "W -4.44 3.02 -1.67", "W -4.65 -3.11 -1.65", "W 4.52 3.04 -1.71", "W 3.06 -1.52 -3.45", "W -0.03 -1.55 -3.45"]}}, "lone_adatom": {"binding_against_the_free_atom_eV": {"PBEsol": 5.48, "r²SCAN+rVV10": 4.74, "RPBE": 4.37}, "in_PBEsol": {"each_atom's_nearest_in_the_slab_ang": ["N 1.89"], "heights_over_the_clean_slab's_highest_atom_but_H_ang": [1.51], "largest_move_of_a_slab_atom_but_H_ang": 0.38, "bader_charge_e": 0.86, "atoms'_Hirshfeld_moments_muB": [0.0], "moment_of_the_cell_muB": 0.0, "work_function_eV": 3.62}}, "free_atom's_unpaired_electrons": {"PBEsol": 4.0, "r²SCAN+rVV10": 4.0, "RPBE": 3.7}, "bulk_metal_cohesive_energy_eV": {"PBEsol": 5.82, "r²SCAN+rVV10": 4.88, "RPBE": 4.81}, "clean_slab_in_PBEsol": {"work_function_eV": 4.0}, "other_runs": "Those of the lone adatom, the clean slab and the other references are in this pair's record of two atoms, and each smaller cluster's in its own.", "notes_on_the_results": {"doubts": ["The lone adatom is only metastable. A separate search found one that stretches or opens a bond of the surface, and is more strongly bound by 1.17 eV in RPBE (21% of its binding).", "With 5 and 6 Ti a learned potential gave a lower structure that came too near its periodic image, such as an endless chain, so a larger cell may hold a lower and longer shape.", "With 2, 3, 4, 5 and 6 Ti a reacted structure lies lower in PBEsol, so the intact ones that the energies use are only metastable.", "The clean slab is magnetic in r²SCAN+rVV10, which may be an artefact, and the energies there include whatever of that magnetism the metal quenches."]}, "run_times": ["relaxations with a learned potential, and not DFT, 5 runs (102 atoms): 1 to 24 s each on one shared H100.", "search for a cluster's structures on the learned potential PET-MAD-S v1.6.0 (102 atoms): 799 s on 8 vCPUs (AMD EPYC).", "search for a cluster's structures on the learned potential PET-OMat-S v1.0.0 (102 atoms): 386 s on 8 vCPUs (Intel Xeon).", "PBEsol points of a first look at a cluster, in the DFT code, 9 runs (102 atoms): 129 to 532 s each on 16 vCPUs (AMD EPYC, AMD EPYC 9755, Intel Xeon).", "PBEsol points of a first look at a cluster (first steps chosen on PET-MAD-S v1.6.0, corrected to them), in the DFT code, 7 runs (102 atoms): 143 to 377 s each on 16 vCPUs (AMD EPYC, Intel Xeon).", "PBEsol points of a first look at a cluster (first steps chosen on PET-OMat-S v1.0.0, corrected to them), in the DFT code, 9 runs (102 atoms): 160 to 708 s each on 16 vCPUs (AMD EPYC, Intel Xeon).", "PBEsol points that relax a cluster (first steps chosen on PET-MAD-S v1.6.0, corrected to them), in the DFT code (102 atoms): 192 s on 16 vCPUs (AMD EPYC).", "PBEsol points that relax a cluster, in the DFT code, 2 runs (102 atoms): 315 to 1,167 s each on 16 vCPUs (AMD EPYC, Intel Xeon).", "PBEsol points that relax a cluster (first steps chosen on PET-OMat-S v1.0.0, corrected to them), in the DFT code, 3 runs (102 atoms): 264 to 543 s each on 8 vCPUs (AMD EPYC 9755, Intel Xeon).", "PBEsol points that relax a cluster (first steps chosen on PET-MAD-S v1.6.0, corrected to them), in the DFT code (102 atoms): 271 s on 8 vCPUs (AMD EPYC 9755).", "PBEsol points that relax a cluster, in the DFT code (102 atoms): 316 s on 8 vCPUs (AMD EPYC 9755).", "PBEsol points that relax a cluster (first steps chosen on PET-OMat-S v1.0.0, corrected to them), in the DFT code (102 atoms): 347 s on 16 vCPUs (AMD EPYC).", "PBEsol points that relax a cluster, with the search for lower states (first steps chosen on PET-MAD-S v1.6.0, corrected to them), in the DFT code (102 atoms): 743 s on 32 vCPUs (AMD EPYC).", "PBEsol points that relax a cluster, with the search for lower states (first steps chosen on PET-OMat-S v1.0.0, corrected to them), in the DFT code, 2 runs (102 atoms): 810 to 1,225 s each on 32 vCPUs (AMD EPYC, Intel Xeon).", "PBEsol points that relax a cluster, with the search for lower states, in the DFT code (102 atoms): 893 s on 32 vCPUs (AMD EPYC 9755).", "r²SCAN+rVV10 points that relax a cluster, with the search for lower states (first steps chosen on PET-MAD-S v1.6.0, corrected to them), in the DFT code (102 atoms): 2,283 s on 32 vCPUs (Intel Xeon).", "RPBE points that relax a cluster, with the search for lower states (first steps chosen on PET-MAD-S v1.6.0, corrected to them), in the DFT code (102 atoms): 1,505 s on 32 vCPUs (Intel Xeon).", "PBEsol single points of a cluster lifted off its slab, with the search for lower states, in the DFT code, 2 runs (6 atoms): 265 to 363 s each on 8 vCPUs (Intel Xeon).", "r²SCAN+rVV10 points that relax a cluster, with the search for lower states, in the DFT code (102 atoms): 3,610 s on 32 vCPUs (Intel Xeon).", "RPBE points that relax a cluster, with the search for lower states, in the DFT code (102 atoms): 2,088 s on 32 vCPUs (Intel Xeon)."]}